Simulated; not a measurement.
{"title": "Ordered monolayers of R–COOH (R = dodecyl) on bare RuAl(110)", "method": "Plane-wave PAW DFT in VASP 6.6.1, at 0 K with no vibrations. rev-vdW-DF2 relaxed the structures, and r²SCAN+rVV10, optB88-vdW and BEEF-vdW are single points on those. The three vdW-DFs use VASP's recommended PAW datasets at 500 eV, and r²SCAN+rVV10 harder ones at 600 eV. The single points have real-space projectors, a dipole correction and on a metal a finer mesh of k-points than the relaxations. Smearing is Gaussian, of 0.15 eV on a metal and otherwise 0.03, and energies are extrapolated to none. At each density, rigid molecules with extended chains were packed from random starts, the learned potential PET-MAD-S with D3 relaxed and varied the best of those, and DFT relaxed the lowest few. The free molecule is the lowest of up to four conformers, with its chain extended.", "known_errors": "This kind of calculation missed our marks against measured monolayers, each of which was compared at its measured density, or else at the one with the lowest energy per molecule. For 33 layers the change of work function was off by 0.5 to 0.6 eV (69 to 87%, by the functional), mostly too negative, which is about as poor as guessing one value. Only 8 of those were measured from a clean face, and there rev-vdW-DF2 was off by 0.4 eV (56%). The tilts of 22 were off by 23° (109%), mostly too large. The thicknesses of 13 were off by 18%, and the densities of 18 by 19%, both mostly too small. The energies are unchecked. A second, harder search of 55 random layers found a packing over 0.1 eV lower for 3 of them, by up to 0.3 eV (16%). It moved their changes of work function, which depend strongly on the packing, by about 0.14 eV (12%) on average, and by up to 1.6 eV. Finer k-points moved 16 layers' energies by at most 0.02 eV (0.3% on average). The layer is a perfect crystal with at most three molecules in its cell, on a flat face. So small a cell can space the heads unevenly, which overstates a layer's crowding. A real layer has disordered chains, domains and pinholes, and may rebuild the face, as thiolates do on Cu, Ag and Au by binding adatoms. The search started from the stated form of the head, with acidic protons free to move, so another form may be lower. No barrier to forming the layer, or to its falling apart, was calculated. The energies leave out the entropy that a gas loses on binding, and any solvent, so they don't by themselves say which density forms. ", "face": {"name": "bare RuAl(110)", "made": "The slab was cut from the bulk crystal, with 4 atomic layers. The lowest 2 are held at the bulk's places. It keeps the lattice constants of r²SCAN+rVV10, and was relaxed again in each layer's own cell.", "caveat": "In r²SCAN+rVV10 this slab is slightly lower with weak magnetic moments, which may be an artefact of the functional."}, "molecule": {"formula": "C₁₃H₂₆O₂", "smiles": "OC(=O)CCCCCCCCCCCC", "R": "dodecyl"}, "equation": "R–COOH → RCOO* + ½ H₂", "notation": "* marks what is on the face, and a negative energy is downhill from the clean face and the gas. A tilt is from the face's normal, and the thickness runs from the clean face's highest atom to each molecule's highest, both other than H, and is averaged over the cell's molecules. The change of work function is that of the vacuum level over the face, against that under the slab.", "layers": [{"molecules_per_nm²": 5.32, "area_per_molecule_Å²": 18.8, "molecules_in_the_cell": 2, "k_points": "6×8", "energy_of_the_equation_per_molecule_eV": {"rev-vdW-DF2": -2.3, "r²SCAN+rVV10": -2.41, "optB88-vdW": -2.82, "BEEF-vdW": -1.58}, "energy_per_area_in_rev-vdW-DF2_eV_per_nm²": -12.2, "work_function_of_the_clean_slab_eV": {"rev-vdW-DF2": 4.94, "r²SCAN+rVV10": 4.81, "optB88-vdW": 4.91, "BEEF-vdW": 4.91}, "tilt_of_each_tail_degrees": [30, 31], "thickness_Å": 16.0, "gauche_bonds_within_the_cell's_tails": 0, "each_molecule's_bonds_to_the_face_Å": ["O–Al 1.88, O–Ru 2.12", "O–Ru 2.12, O–Ru 2.13"], "packings_relaxed_with_the_potential": 80, "DFT's_other_packings_above_it_eV_per_molecule": [0.02, 0.02]}, {"molecules_per_nm²": 3.99, "area_per_molecule_Å²": 25.1, "molecules_in_the_cell": 1, "k_points": "7×10", "energy_of_the_equation_per_molecule_eV": {"rev-vdW-DF2": -2.25, "r²SCAN+rVV10": -2.3, "optB88-vdW": -2.73, "BEEF-vdW": -1.89}, "energy_per_area_in_rev-vdW-DF2_eV_per_nm²": -9.0, "work_function_of_the_clean_slab_eV": {"rev-vdW-DF2": 4.95, "r²SCAN+rVV10": 4.8, "optB88-vdW": 4.91, "BEEF-vdW": 4.9}, "tilt_of_each_tail_degrees": [44], "thickness_Å": 13.9, "gauche_bonds_within_the_cell's_tails": 0, "each_molecule's_bonds_to_the_face_Å": ["O–Ru 2.10, O–Ru 2.13"], "packings_relaxed_with_the_potential": 80, "DFT's_other_packings_above_it_eV_per_molecule": [0.05, 0.1]}, {"molecules_per_nm²": 3.19, "area_per_molecule_Å²": 31.3, "molecules_in_the_cell": 2, "k_points": "5×6", "energy_of_the_equation_per_molecule_eV": {"rev-vdW-DF2": -2.2, "r²SCAN+rVV10": -2.25, "optB88-vdW": -2.67, "BEEF-vdW": -1.8}, "energy_per_area_in_rev-vdW-DF2_eV_per_nm²": -7.0, "work_function_of_the_clean_slab_eV": {"rev-vdW-DF2": 4.95, "r²SCAN+rVV10": 4.81, "optB88-vdW": 4.92, "BEEF-vdW": 4.91}, "tilt_of_each_tail_degrees": [57, 56], "thickness_Å": 11.4, "gauche_bonds_within_the_cell's_tails": 0, "each_molecule's_bonds_to_the_face_Å": ["O–Al 1.88, O–Ru 2.13", "O–Ru 2.12, O–Ru 2.14"], "packings_relaxed_with_the_potential": 80, "DFT's_other_packings_above_it_eV_per_molecule": [0.01, 0.03]}], "between_the_densities": {"molecules_per_nm²_with_the_lowest_energy_per_molecule": {"rev-vdW-DF2": 5.32, "r²SCAN+rVV10": 5.32, "optB88-vdW": 5.32, "BEEF-vdW": 3.99}, "one_density_is_within_0.05_eV_of_the_lowest_in_every_method": false, "energy_of_each_added_molecule_eV": {"from 3.19 to 3.99 per nm²": {"rev-vdW-DF2": -2.5, "r²SCAN+rVV10": -2.5, "optB88-vdW": -2.9, "BEEF-vdW": -2.3}, "from 3.99 to 5.32 per nm²": {"rev-vdW-DF2": -2.4, "r²SCAN+rVV10": -2.7, "optB88-vdW": -3.1, "BEEF-vdW": -0.7}}, "note": "An added molecule's energy is a small difference between two layers, which magnifies their errors several times."}, "structure_of_one_layer": {"molecules_per_nm²": 5.32, "cell_Å": [[-5.954, 4.21, 0.0], [-2.977, -4.21, 0.0], [0.0, 0.0, 42.0]], "atoms_Å": ["Ru -2.98 2.10 1.00 held", "Al -1.49 0.00 1.00 held", "Ru -2.98 0.00 3.10 held", "Al -4.47 -2.10 3.10 held", "Ru -2.97 2.11 5.19", "Al -4.47 0.00 5.20", "Ru -5.89 -0.01 7.35", "Al -4.45 2.16 7.24", "Ru -2.98 -2.10 1.00 held", "Al -7.44 0.00 1.00 held", "Ru 0.00 0.00 3.10 held", "Al -1.49 -2.10 3.10 held", "Ru -2.94 -2.10 5.27", "Al -1.50 0.01 5.20", "Ru -3.06 0.01 7.34", "Al -4.49 -2.16 7.27", "Ru -5.95 2.10 1.00 held", "Al -4.47 0.00 1.00 held", "Ru -5.95 0.00 3.10 held", "Al -4.47 2.10 3.10 held", "Ru -5.99 2.11 5.25", "Al -7.43 -0.00 5.20", "Ru -2.99 -4.21 7.31", "Al -1.49 -2.13 7.58", "O -6.03 4.09 9.42", "C -6.71 3.21 10.03", "O -7.34 2.25 9.45", "C -6.76 3.29 11.54", "C -7.59 2.20 12.21", "C -7.65 2.37 13.73", "C -8.48 1.29 14.43", "C -8.55 1.47 15.94", "C -9.39 0.40 16.64", "C -9.48 0.60 18.16", "C -10.32 -0.46 18.87", "C -10.42 -0.23 20.37", "C -11.27 -1.28 21.10", "C -11.40 -1.02 22.60", "C -12.25 -2.06 23.32", "H -5.72 3.30 11.91", "H -7.16 4.30 11.78", "H -8.60 2.20 11.78", "H -7.17 1.21 11.94", "H -8.06 3.37 13.97", "H -6.62 2.37 14.14", "H -8.06 0.29 14.19", "H -9.50 1.29 14.01", "H -7.53 1.48 16.36", "H -8.97 2.47 16.17", "H -8.97 -0.60 16.43", "H -10.41 0.39 16.21", "H -9.89 1.61 18.37", "H -8.46 0.61 18.59", "H -11.33 -0.48 18.43", "H -9.89 -1.46 18.67", "H -10.84 0.77 20.56", "H -9.40 -0.21 20.81", "H -12.27 -1.31 20.64", "H -10.84 -2.28 20.93", "H -10.39 -0.98 23.06", "H -11.83 -0.01 22.75", "H -12.38 -1.82 24.38", "H -11.80 -3.06 23.25", "H -13.25 -2.13 22.86", "O -5.60 -0.09 9.44", "C -4.48 0.06 10.03", "O -3.34 0.17 9.45", "C -4.50 0.14 11.54", "C -5.36 -0.96 12.19", "C -5.42 -0.81 13.71", "C -6.26 -1.88 14.40", "C -6.32 -1.70 15.92", "C -7.16 -2.76 16.63", "C -7.24 -2.56 18.14", "C -8.08 -3.62 18.85", "C -8.18 -3.39 20.36", "C -9.03 -4.44 21.08", "C -9.16 -4.19 22.59", "C -10.02 -5.24 23.29", "H -3.47 0.11 11.92", "H -4.91 1.13 11.81", "H -6.38 -0.92 11.75", "H -4.96 -1.95 11.91", "H -5.83 0.19 13.96", "H -4.40 -0.82 14.12", "H -5.84 -2.88 14.17", "H -7.28 -1.88 13.99", "H -5.30 -1.70 16.34", "H -6.73 -0.70 16.15", "H -6.74 -3.77 16.41", "H -8.18 -2.77 16.20", "H -7.66 -1.56 18.35", "H -6.22 -2.55 18.57", "H -9.10 -3.63 18.41", "H -7.66 -4.62 18.66", "H -8.60 -2.39 20.55", "H -7.17 -3.38 20.80", "H -10.04 -4.47 20.63", "H -8.60 -5.45 20.91", "H -8.16 -4.16 23.04", "H -9.59 -3.19 22.75", "H -10.12 -5.03 24.37", "H -9.58 -6.25 23.19", "H -11.03 -5.28 22.85"]}, "run_times": ["rev-vdW-DF2 relaxation of a molecule in VASP, with the learned potential PET-MAD-S choosing the steps, 2 runs (41 atoms): 335 to 336 s each on 32 vCPUs (AMD EPYC).", "single points of a molecule in VASP, in rev-vdW-DF2, optB88-vdW, BEEF-vdW (41 atoms): 373 s on 32 vCPUs (AMD EPYC).", "single points of a molecule in VASP, in r²SCAN+rVV10 (41 atoms): 443 s on 32 vCPUs (AMD EPYC).", "rev-vdW-DF2 relaxation of a molecule in VASP, with the learned potential PET-MAD-S choosing the steps (2 atoms): 160 s on 8 vCPUs (AMD EPYC).", "single points of a molecule in VASP, in rev-vdW-DF2, optB88-vdW, BEEF-vdW (2 atoms): 206 s on 8 vCPUs (AMD EPYC).", "single points of a molecule in VASP, in r²SCAN+rVV10 (2 atoms): 183 s on 8 vCPUs (AMD EPYC).", "search over packings with the learned potential PET-MAD-S and D3, 2 runs (104 to 120 atoms): 652 to 948 s each on 32 vCPUs (AMD EPYC).", "rev-vdW-DF2 relaxation in VASP, with the learned potential PET-MAD-S choosing the steps, 9 runs (56 to 120 atoms): 816 to 4,546 s each on 32 vCPUs (AMD EPYC, Intel Xeon).", "rev-vdW-DF2 relaxation in VASP, with the learned potential PET-MAD-S choosing the steps, 8 runs (16 to 40 atoms): 523 to 2,328 s each on 16 vCPUs (AMD EPYC, Intel Xeon).", "single points in VASP, in rev-vdW-DF2, optB88-vdW, BEEF-vdW, 5 runs (56 to 120 atoms): 1,471 to 4,663 s each on 32 vCPUs (AMD EPYC).", "single points in VASP, in rev-vdW-DF2, optB88-vdW, BEEF-vdW, 5 runs (16 to 40 atoms): 1,184 to 2,737 s each on 16 vCPUs (AMD EPYC, Intel Xeon).", "single points in VASP, in r²SCAN+rVV10, 6 runs (16 to 120 atoms): 1,364 to 9,414 s each on 32 vCPUs (AMD EPYC, Intel Xeon).", "single points in VASP, in rev-vdW-DF2, with spin, 3 runs (56 to 120 atoms): 672 to 1,702 s each on 32 vCPUs (AMD EPYC).", "search over packings with the learned potential PET-MAD-S and D3 (56 atoms): 398 s on 16 vCPUs (AMD EPYC)."]}